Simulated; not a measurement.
{"title": "Diffusion of Al through hexagonal MoC, as an interstitial", "series": ["Al in conducting carbides, between the sites", "Guests in hexagonal MoC, between the sites"], "method": "Plane-wave PAW DFT in our DFT code, in a neutral periodic cell of the ideal crystal, of fixed size, at 0 K, with no zero-point energy or spin–orbit coupling. The learned potential PET-OMat-S 1.0 proposed starting structures, and gives none of the values. r²SCAN relaxed them with quicker settings: a 2×2×2 k-mesh, a smearing of 0.2 eV, coarser grids, larger cores for a host's late metals, and plane waves that fade out around 390 eV. r²SCAN's energies are single points at those structures, on a 6×6×6 mesh (interpolated from a coarser one) with that cutoff at 450 eV and a search for lower electronic and magnetic states, and are extrapolated from a smearing of 0.1 eV to none. PBEsol, RPBE and optB86b-vdW gave single points on the coarse mesh, with spin only where r²SCAN has moments and with those structures stretched to each one's own lattice, and take r²SCAN's correction for the mesh. HSE06 did likewise at r²SCAN's lattice, for r²SCAN's lowest form and highest saddle alone, though a hybrid on so coarse a mesh is unreliable in a conductor.", "search": "The potential found 9 forms and tried 58 paths between them. r²SCAN then made 15 relaxations, screened the saddles that could matter by single points, and made 4 climbing-image elastic bands, from bent starts. No saddle's vibrations were calculated. The search lets the guest push out a host atom that stays near, but adds no other defect to the ideal crystal. This is diffusion through the perfect lattice, while in a real film grain boundaries are often much faster.", "definitions": "The migration barrier is the highest saddle of the lowest path found on which the guest can travel without end, over the defect's lowest form. The highest saddle over the guest's own element is the solution energy plus the barrier. The guest comes from face-centred cubic Al. The host's formation energy takes its carbon from diamond. A relaxation volume is by how much the defect would swell the crystal at a fixed shape (which the bulk modulus also assumes), and directions are on the conventional cell's three axes.", "known_errors": "Interstitials' barriers in compounds haven't been checked against measurements. In tests, a final mesh 1.6 times as dense moved 9 barriers by 0.01 eV on average (0.4% of their size, and 0.03 eV at most), and 21 vacancies' formation energies by 0.03 eV on average (1.4% of their size, and 0.13 eV at most). Cells of twice the size moved 14 barriers by 0.09 eV on average (3.0% of their size, and 0.39 eV at most), and 12 vacancies' formation energies by 0.07 eV on average (2.3% of their size, and 0.29 eV at most). VASP in our DFT code's place moved 7 barriers by 0.01 eV on average (0.3% of their size, and 0.02 eV at most), and 4 vacancies' formation energies by 0.01 eV on average (0.3% of their size, and 0.02 eV at most). The search can miss a lower path or form. Of 53 routes that a test searched again, twice as hard and with other potentials, 4 ended with a saddle or a resting form over 0.1 eV lower, and 2 with one that much higher, by up to 23% of the barrier. ", "host": {"name": "hexagonal MoC", "structure": "WC type", "space_group": "P-6m2 (187)", "r²SCAN lattice constants, Å": [2.912, 2.912, 2.817], "r²SCAN bulk modulus, GPa": 365, "supercell": "128 sites, at least 11.27 Å from their images", "formation energy, eV per atom": {"r²SCAN": -0.21, "PBEsol": -0.23, "RPBE": -0.18, "optB86b-vdW": -0.23}, "r²SCAN mean Bader charges, e": {"Mo": 1.34, "C": -1.34}, "r²SCAN chemical potentials, in eV from the pure elements'": {"Mo-rich": {"Mo": 0.0, "C": -0.43}, "C-rich": {"Mo": -0.43, "C": 0.0}}}, "values": {"migration barrier, eV": {"r²SCAN": 2.13, "PBEsol": 1.63, "RPBE": 1.74, "optB86b-vdW": 1.83, "HSE06": 2.01}, "solution energy, eV": {"r²SCAN": 5.51, "PBEsol": 5.73, "RPBE": 5.58, "optB86b-vdW": 5.54}, "highest saddle over the guest's own element, eV": {"r²SCAN": 7.64, "PBEsol": 7.36, "RPBE": 7.32, "optB86b-vdW": 7.37}, "directions": "That barrier is for travel within the (0 0 1) plane or any equivalent.", "migration barrier in all three dimensions (an upper bound), eV": {"r²SCAN": 4.78, "PBEsol": 4.8, "RPBE": 4.49, "optB86b-vdW": 4.68}, "agreement": "r²SCAN, PBEsol, RPBE and optB86b-vdW put the migration barrier from 1.63 to 2.13 eV, a spread of 23% of r²SCAN's value."}, "rates": {"about": "Each is log₁₀ of a rate in s⁻¹, as ν exp(−E/kT) with that functional's energy. ν is 10 THz, the frequency in a sine-shaped well of the limiting hop's r²SCAN height, length and mass. That leaves out the entropy and the number of equivalent hops, which can add two or more decades, and an error of 0.1 eV is 0.75 decades at 400 °C.", "one interstitial's passages over the highest saddle": {"100 °C": {"r²SCAN": -15.8, "PBEsol": -9.1, "RPBE": -10.5, "optB86b-vdW": -11.7}, "400 °C": {"r²SCAN": -2.9, "PBEsol": 0.8, "RPBE": -0.0, "optB86b-vdW": -0.7}, "800 °C": {"r²SCAN": 3.0, "PBEsol": 5.3, "RPBE": 4.8, "optB86b-vdW": 4.4}}}, "the lowest form, in r²SCAN": {"form": "The guest lies off the sites, 1.68 Å from the nearest.", "guest's nearest atoms' distances, Å": {"C": [1.84, 1.84, 1.84], "Mo": [2.32, 2.32, 2.33, 2.33, 2.33, 2.33]}, "guest's Bader charge, e": 2.11, "guest's Bader volume, Å³": 3.5, "guest's moment, μB": 0.0, "relaxation volume, Å³": 14.4, "atoms around the guest (x y z from it, Å)": "C 1.59 0.92 0.00; C -1.59 0.92 0.00; C 0.00 -1.84 0.00; Mo 1.55 -0.89 -1.49; Mo 1.55 -0.89 1.49; Mo -1.55 -0.89 -1.49; Mo -1.55 -0.89 1.49; Mo 0.00 1.79 -1.48; Mo 0.00 1.79 1.48; C 0.00 -1.70 -2.83; C 0.00 -1.70 2.83; C 1.48 0.85 2.83; C 1.48 0.85 -2.83; C -1.48 0.85 -2.83; C -1.48 0.85 2.83; C 2.94 -1.70 0.00; C -2.94 -1.70 0.00; C 0.00 3.40 0.00"}, "the highest saddle, in r²SCAN": {"on a hop in which": "an atom of C moves 1.69 Å and the guest moves 1.59 Å", "guest's nearest atoms' distances, Å": {"C": [2.02, 2.3, 2.3], "Mo": [2.25, 2.25, 2.28, 2.28]}, "guest's Bader charge, e": 1.97, "guest's Bader volume, Å³": 4.5, "guest's moment, μB": 0.0, "relaxation volume, Å³": 14.4, "atoms around the guest (x y z from it, Å)": "C 0.48 1.96 0.00; Mo 0.70 -1.49 1.53; Mo 0.70 -1.49 -1.53; Mo -0.96 1.33 -1.58; Mo -0.96 1.33 1.58; C -0.78 -2.16 0.00; C -2.27 0.39 0.00; Mo 2.09 1.20 1.43; Mo 2.09 1.20 -1.43; C 0.63 0.35 2.84; C 0.63 0.35 -2.84; Mo -2.26 -1.31 -1.42; Mo -2.26 -1.31 1.42; C -0.78 2.91 0.00; C 2.11 -2.21 0.00"}, "path": {"about": "Energies here are r²SCAN's with the quicker settings, over form A, which is the lowest with the final ones. These hops can be repeated without end, and each round advances the guest by 2.91 Å along [1 0 0] on average.", "forms": {"A": {"energy, eV": 0.0, "form": "The guest lies off the sites, 1.68 Å from the nearest."}, "B": {"energy, eV": 1.89, "form": "The guest is on a site of C, 0.2 Å from its centre. An atom of C (2.0 Å from the guest) lies off the sites, 1.61 Å from an atom of C."}}, "hops": [{"from": "A", "to": "B", "in which": "an atom of C moves 1.69 Å and the guest moves 1.59 Å", "top, eV": 2.15}, {"from": "B", "to": "A", "in which": "an atom of C moves 1.69 Å and the guest moves 1.59 Å", "top, eV": 2.15}]}, "run_times": ["r²SCAN relaxation of the perfect supercell, in our DFT code (128 atoms): 54 s on 16 vCPUs (AMD EPYC).", "r²SCAN single points at the full cutoff, on the fine mesh with a search for lower electronic states, and on the coarse mesh, in our DFT code, 4 runs (128 to 129 atoms): 450 to 869 s each on 16 vCPUs (AMD EPYC, Intel Xeon).", "single points in PBEsol, RPBE, optB86b-vdW, in our DFT code, 2 runs (128 to 129 atoms): 96 to 333 s each on 8 vCPUs (AMD EPYC).", "relaxations of a reference crystal or molecule in each functional, in our DFT code, 8 runs (1 to 8 atoms): 5 to 15 s each on 8 vCPUs (AMD EPYC).", "a search for forms and paths with the learned potential PET-OMat-S 1.0, which only proposes structures (129 atoms): 1,747 s on 8 vCPUs (AMD EPYC).", "a stretch of the search for the lowest path, which is many r²SCAN relaxations and elastic bands, in our DFT code, 2 runs (129 atoms): 764 to 3,041 s each on 16 vCPUs (AMD EPYC, Intel Xeon).", "single points in HSE06, in our DFT code (129 atoms): 40 s on one H200."]}